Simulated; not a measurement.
{"series": "Adsorption of SiHCl3 on NHx-ended nitrides", "what_changes": "the nitride", "about": "These values are gathered from the members' own records, and the series may have further members that aren't given here. A pair of members is compared in the methods that have both. The methods disagree on it if two put it in opposite orders, each by more than any stated margin, and it's otherwise too close to tell if one is within that margin. Signs are counted likewise. A percentage is null where the mean size is within the margin. Agreement between methods doesn't show that they're right.", "quantities": [{"quantity": "adsorption energy, in eV", "methods_and_checks": ["Plane-wave PAW DFT, with one adsorbate in a periodic slab's cell. A learned potential proposed the poses, r²SCAN+rVV10 relaxed the best, and the other functionals took its lowest structure, which they relaxed again on metals and left as it was elsewhere, so another form may be lower in them. Each value is for the lowest structure found in which the adsorbate stays whole, counted from the clean slab and the free adsorbate, and is negative for binding. A member that reacted in every start, or in effect in its lowest structure, is missing. Reactions weren't searched for and no barrier was calculated, so a member with no remark on a lower product may be only metastable too. Members can also differ in their cell, as each one's coverage shows, and unlike surfaces in their slab's thickness and in how fully they're ended."], "members": [{"member": "AlN(0001), with NH₂ on three in four of the top Al atoms and NH₃ on the rest", "note": "1.0 per nm²; no bond to the surface; its class is unchecked against measurements", "r²SCAN+rVV10": -0.39, "rev-vdW-DF2": -0.34, "RPBE-D3": -0.37, "HSE06-D3": -0.45, "ωB97M-V": -0.43}, {"member": "β-Si₃N₄(0001) with 6.0 NH₂ and 6.0 NH per nm²", "note": "0.7 per nm²; no bond to the surface; its class is unchecked against measurements", "r²SCAN+rVV10": -0.63, "rev-vdW-DF2": -0.51, "RPBE-D3": -0.63, "HSE06-D3": -0.74, "ωB97M-V": -0.72}, {"member": "TiN(111), with a full layer of NH in the places of the next N", "note": "1.1 per nm²; no bond to the surface; its class is unchecked against measurements", "r²SCAN+rVV10": -0.39, "rev-vdW-DF2": -0.34, "vdW-DF2": -0.38}, {"member": "GaN(0001), with NH₂ on three in four of the top Ga atoms and NH₃ on the rest", "note": "1.0 per nm²; no bond to the surface; its class is unchecked against measurements", "r²SCAN+rVV10": -0.4, "rev-vdW-DF2": -0.33, "RPBE-D3": -0.36, "HSE06-D3": -0.45, "ωB97M-V": -0.43}, {"member": "θ-TaN(0001), with a full layer of NH in the places of the next N", "note": "1.1 per nm²; no bond to the surface; its class is unchecked against measurements", "r²SCAN+rVV10": -0.4, "rev-vdW-DF2": -0.34, "vdW-DF2": -0.39}], "agreement": {"margin": 0.05, "all methods": {"on_each_member's_sign": {"agree": 5, "disagree": 0}, "on_each_pair's_order": {"agree": 4, "disagree": 0, "too_close_to_tell": 6}}, "rev-vdW-DF2 against r²SCAN+rVV10": {"on_each_member's_sign": {"agree": 5, "disagree": 0}, "on_each_pair's_order": {"agree": 4, "disagree": 0, "too_close_to_tell": 6}, "mean_difference": 0.07, "mean_absolute_difference_as_percent_of_the_mean_size": 15.8, "mean_absolute_difference_in_changes_between_members_as_percent_of_their_mean_size": 32.7}, "RPBE-D3 against r²SCAN+rVV10": {"on_each_member's_sign": {"agree": 3, "disagree": 0}, "on_each_pair's_order": {"agree": 2, "disagree": 0, "too_close_to_tell": 1}, "mean_difference": 0.02, "mean_absolute_difference_as_percent_of_the_mean_size": 4.2, "mean_absolute_difference_in_changes_between_members_as_percent_of_their_mean_size": 16.7}, "HSE06-D3 against r²SCAN+rVV10": {"on_each_member's_sign": {"agree": 3, "disagree": 0}, "on_each_pair's_order": {"agree": 2, "disagree": 0, "too_close_to_tell": 1}, "mean_difference": -0.0733, "mean_absolute_difference_as_percent_of_the_mean_size": 15.5, "mean_absolute_difference_in_changes_between_members_as_percent_of_their_mean_size": 25.0}, "ωB97M-V against r²SCAN+rVV10": {"on_each_member's_sign": {"agree": 3, "disagree": 0}, "on_each_pair's_order": {"agree": 2, "disagree": 0, "too_close_to_tell": 1}, "mean_difference": -0.0533, "mean_absolute_difference_as_percent_of_the_mean_size": 11.3, "mean_absolute_difference_in_changes_between_members_as_percent_of_their_mean_size": 25.0}, "vdW-DF2 against r²SCAN+rVV10": {"on_each_member's_sign": {"agree": 2, "disagree": 0}, "on_each_pair's_order": {"agree": 0, "disagree": 0, "too_close_to_tell": 1}, "mean_difference": 0.01, "mean_absolute_difference_as_percent_of_the_mean_size": 2.5, "mean_absolute_difference_in_changes_between_members_as_percent_of_their_mean_size": null}}}]}